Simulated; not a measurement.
{"series": "The ideal strength of fluorite-type PtAl2 in tension along [1 1 1], by pressure", "what_changes": "the hydrostatic pressure", "about": "These values are gathered from the members' own records, and the series may have further members that aren't given here. A pair of members is compared in the methods that have both. The methods disagree on it if two put it in opposite orders, each by more than any stated margin, and it's otherwise too close to tell if one is within that margin. Signs are counted likewise. A percentage is null where the mean size is within the margin. Agreement between methods doesn't show that they're right.", "quantities": [{"quantity": "the peak stress, in GPa", "methods_and_checks": [{"for": ["-2 GPa", "4 GPa", "8 GPa"], "about": "The ideal strength is the first peak of the true stress against the engineering strain, along a path that keeps the cell's periodicity and the symmetry that the load leaves. It is an upper bound for a crystal with no defects, and real ones usually fail far below it. Each functional followed its own path in VASP 6.6.1 (a patched build). Values of this sort haven't been checked against measurements."}, {"for": ["0 GPa"], "about": "The ideal strength is the first peak of the true stress against the engineering strain, along a path that keeps the cell's periodicity and the symmetry that the load leaves. It is an upper bound for a crystal with no defects, and real ones usually fail far below it. Each functional followed its own path in VASP 6.6.1 (a patched build). On the cases calculated so far, the main method missed its check against published measurements, most of them taken from abstracts or at second hand: the limit in tension should be at least the strength of the best whiskers, nanowires and sheets, and was 2.4 times that at the median of 31 axes. But it was over 10% below in 5, mostly fcc metals along [1 1 0], whose measurements are themselves doubtful. Over all, the order was right in 84% of the pairs whose measurements differ by over 30%."}], "members": [{"member": "-2 GPa", "note": "In r²SCAN the path becomes unstable at about 17.2% strain and 14.5 GPa, which is 86% of its highest stress, by a soft phonon at q = (0.5, 0.5, -0.5). Beyond that the crystal would leave this path. It may fail there, or turn into a less symmetric form that carries more, which wasn't followed.", "r2SCAN": 16.8, "PBEsol": 15.6, "RPBE": 13.6}, {"member": "0 GPa", "note": "In r²SCAN the path becomes unstable at about 15.4% strain and 14.1 GPa, which is 76% of its highest stress, by a soft phonon at q = (0.5, 0.5, -0.5). Beyond that the crystal would leave this path. It may fail there, or turn into a less symmetric form that carries more, which wasn't followed.", "r2SCAN": 18.6, "PBEsol": 17.3, "RPBE": 15.3}, {"member": "4 GPa", "note": "In r²SCAN the path becomes unstable at no more than 12.5% strain and 12.8 GPa, which is 58% of its highest stress, by a long elastic wave that runs along about (1, 0, 0) in x, y and z and moves the atoms along (0, -1, -0.3). Beyond that the crystal would leave this path. It may fail there, or turn into a less symmetric form that carries more, which wasn't followed.", "r2SCAN": 22.1, "PBEsol": 20.4, "RPBE": 18.5}, {"member": "8 GPa", "note": "In r²SCAN the path becomes unstable at about 9.5% strain and 11.0 GPa, which is 45% of its highest stress, by a long elastic wave that runs along about (0.5, 0.9, 0) in x, y and z and moves the atoms along (0.8, -0.5, 0.3). Beyond that the crystal would leave this path. It may fail there, or turn into a less symmetric form that carries more, which wasn't followed.", "r2SCAN": 24.7, "PBEsol": 22.9, "RPBE": 21.1}], "agreement": {"margin": 0.2, "all methods": {"on_each_member's_sign": {"agree": 4, "disagree": 0}, "on_each_pair's_order": {"agree": 6, "disagree": 0}}, "PBEsol against r2SCAN": {"on_each_member's_sign": {"agree": 4, "disagree": 0}, "on_each_pair's_order": {"agree": 6, "disagree": 0}, "mean_difference": -1.5, "mean_absolute_difference_as_percent_of_the_mean_size": 7.3, "mean_absolute_difference_in_changes_between_members_as_percent_of_their_mean_size": 8.1}, "RPBE against r2SCAN": {"on_each_member's_sign": {"agree": 4, "disagree": 0}, "on_each_pair's_order": {"agree": 6, "disagree": 0}, "mean_difference": -3.43, "mean_absolute_difference_as_percent_of_the_mean_size": 16.7, "mean_absolute_difference_in_changes_between_members_as_percent_of_their_mean_size": 5.5}}}, {"quantity": "the strain at the peak, in per cent", "methods_and_checks": [{"for": ["-2 GPa", "4 GPa", "8 GPa"], "about": "The ideal strength is the first peak of the true stress against the engineering strain, along a path that keeps the cell's periodicity and the symmetry that the load leaves. It is an upper bound for a crystal with no defects, and real ones usually fail far below it. Each functional followed its own path in VASP 6.6.1 (a patched build). Values of this sort haven't been checked against measurements."}, {"for": ["0 GPa"], "about": "The ideal strength is the first peak of the true stress against the engineering strain, along a path that keeps the cell's periodicity and the symmetry that the load leaves. It is an upper bound for a crystal with no defects, and real ones usually fail far below it. Each functional followed its own path in VASP 6.6.1 (a patched build). On the cases calculated so far, the main method missed its check against published measurements, most of them taken from abstracts or at second hand: the limit in tension should be at least the strength of the best whiskers, nanowires and sheets, and was 2.4 times that at the median of 31 axes. But it was over 10% below in 5, mostly fcc metals along [1 1 0], whose measurements are themselves doubtful. Over all, the order was right in 84% of the pairs whose measurements differ by over 30%."}], "members": [{"member": "-2 GPa", "note": "In r²SCAN the path becomes unstable at about 17.2% strain and 14.5 GPa, which is 86% of its highest stress, by a soft phonon at q = (0.5, 0.5, -0.5). Beyond that the crystal would leave this path. It may fail there, or turn into a less symmetric form that carries more, which wasn't followed.", "r2SCAN": 27.5, "PBEsol": 30.0, "RPBE": 27.5}, {"member": "0 GPa", "note": "In r²SCAN the path becomes unstable at about 15.4% strain and 14.1 GPa, which is 76% of its highest stress, by a soft phonon at q = (0.5, 0.5, -0.5). Beyond that the crystal would leave this path. It may fail there, or turn into a less symmetric form that carries more, which wasn't followed.", "r2SCAN": 32.5, "PBEsol": 32.5, "RPBE": 32.5}, {"member": "4 GPa", "note": "In r²SCAN the path becomes unstable at no more than 12.5% strain and 12.8 GPa, which is 58% of its highest stress, by a long elastic wave that runs along about (1, 0, 0) in x, y and z and moves the atoms along (0, -1, -0.3). Beyond that the crystal would leave this path. It may fail there, or turn into a less symmetric form that carries more, which wasn't followed.", "r2SCAN": 33.8, "PBEsol": 32.5, "RPBE": 32.5}, {"member": "8 GPa", "note": "In r²SCAN the path becomes unstable at about 9.5% strain and 11.0 GPa, which is 45% of its highest stress, by a long elastic wave that runs along about (0.5, 0.9, 0) in x, y and z and moves the atoms along (0.8, -0.5, 0.3). Beyond that the crystal would leave this path. It may fail there, or turn into a less symmetric form that carries more, which wasn't followed.", "r2SCAN": 32.5, "PBEsol": 32.5, "RPBE": 32.5}], "agreement": {"margin": 2.0, "all methods": {"on_each_member's_sign": {"agree": 4, "disagree": 0}, "on_each_pair's_order": {"agree": 3, "disagree": 0, "too_close_to_tell": 3}}, "PBEsol against r2SCAN": {"on_each_member's_sign": {"agree": 4, "disagree": 0}, "on_each_pair's_order": {"agree": 3, "disagree": 0, "too_close_to_tell": 3}, "mean_difference": 0.3, "mean_absolute_difference_as_percent_of_the_mean_size": 3.0, "mean_absolute_difference_in_changes_between_members_as_percent_of_their_mean_size": 60.3}, "RPBE against r2SCAN": {"on_each_member's_sign": {"agree": 4, "disagree": 0}, "on_each_pair's_order": {"agree": 3, "disagree": 0, "too_close_to_tell": 3}, "mean_difference": -0.325, "mean_absolute_difference_as_percent_of_the_mean_size": 1.0, "mean_absolute_difference_in_changes_between_members_as_percent_of_their_mean_size": 20.6}}}]}